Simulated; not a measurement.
{"formula": "Fr2AuBr", "space_group": "R-3m", "property": "effective masses", "method": {"name": "r²SCAN+rVV10 without spin–orbit coupling or phonons, as the bare bands' conductivity masses, averaged over each edge's carriers at 300 K", "program": "The DFT code and BoltzTraP2 26.3.1", "known_error": "In our tests against HSE06 with spin–orbit coupling, r²SCAN's mean masses were 8% off for the electrons of 12 semiconductors and 13% off for the holes of nine, which were mostly too light."}, "notes": ["A carrier's mass is the harmonic mean over directions.", "The distance to the next band is the least at one k-point, among the states within 0.1 eV of the edge.", "Spin–orbit coupling on its heavy atoms can change the masses markedly.", "Coordinates of k are in the reciprocal axes of the conventional cell.", "The remaining notes are on the crystal's structure and ground state.", "Nearly all the compounds of Fr from which the hull is built are copies of like elements' compounds, so a missing competing phase is likelier than usual.", "In our tests on compounds of Rh, Ir, Pd, Pt or Au with oxygen or a halogen, the gap in r²SCAN+rVV10 was typically 30 to 50% narrower than HSE06's, which may itself be too wide."], "structure": {"cell": {"a": 5.142, "c": 25.501}, "sites": [["Fr", "6c", 0, 0, 0.251], ["Au", "3a", 0, 0, 0], ["Br", "3b", 0, 0, 0.5]], "relaxed_in": "r²SCAN+rVV10", "starting_structure": "a guess, made by putting other elements into another crystal's structure, with its cell estimated from like compounds, by learned potentials and a fit to DFT's volumes"}, "values": {"electron_mass_mₑ": 0.38, "electron_masses_by_direction_mₑ": {"in the ab plane": 0.4, "along c": 0.34}, "electron_density_of_states_mass_mₑ": 0.37, "effective_density_of_conduction_states_at_300_K_per_cm3": 5.7e+18, "conduction_bottom_at": "zone-boundary point k = (0, 0, 1.5)", "distance_to_the_next_conduction_band_eV": 2.24, "hole_mass_mₑ": 2.9, "hole_masses_by_direction_mₑ": {"in the ab plane": 2.3, "along c": 6.2}, "hole_density_of_states_mass_mₑ": 7.9, "effective_density_of_valence_states_at_300_K_per_cm3": 5.5e+20, "valence_top_at": "near k = (0.27, 0.27, 1.5)", "distance_to_the_next_valence_band_eV": 0.96}, "ground_state": {"method": "r²SCAN+rVV10", "program": "dft", "energy_above_hull_meV_per_atom": 86, "magnetic_order": "none"}, "run_times": {"this_property": ["r²SCAN+rVV10 single point with band energies, 4 runs (4 atoms, 49 k-points): from 14 s (bands at 34 k-points) to 47 s (bands at 199 k-points) on 4 vCPUs (Intel Xeon), summing to 90 s.", "r²SCAN+rVV10 single point with band energies, 3 runs (4 atoms, 49 k-points): from 5 s (bands at 257 k-points) to 15 s (bands at 320 k-points) on 16 vCPUs, summing to 34 s.", "BoltzTraP2, band interpolation and Boltzmann transport (4 atoms, 2 bands, 489 irreducible k-points): 11 s on 4 vCPUs (AMD EPYC).", "Together these used 16 vCPU-minutes."]}}